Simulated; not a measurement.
{"material": "F-43m BP(110) on Pnma SnS(100)", "family": "junctions of semiconductors and insulators", "design": {"substrate": "SnS", "film": "BP", "fit": 1}, "method": "One abrupt interface between two stoichiometric slabs in vacuum, at 0 K, with the film strained to the substrate. Indices are on the axes of each space group's standard setting. Each crystal was relaxed beforehand in r²SCAN+rVV10 in VASP. The learned potential PET-MAD ranked its faces and endings, and with D3 chose the arrangement, and but for magnetic metals and some other magnets set the film's thinning and inner displacements and each slab's far face, which DFT holds as they are. r²SCAN+rVV10 in our DFT code (PAW, 480 eV, dipole correction) relaxed up to 6 Å on each side of the interface, and the same atoms of each slab alone, for up to three pairs of endings. The values are those of the pair with the highest work of separation less the cost of its two cuts, which is the potential's less what the bare slabs gain in DFT. Band edges are those of the unstrained bulk crystals in HSE06, plus any spin–orbit shift, lined up by the atoms' potentials in each slab's middle, and followed to the interface along any field there. The spin–orbit shifts of SnS are from r²SCAN in VASP.", "check_against_measurements": {"summary": "The valence offsets were compared with published measurements on 103 pairs, whatever face was measured, and the conduction offsets on 40, many of them derived from measured gaps. They were 0.91 and 0.93 eV off (root mean square). Half of the valence offsets were within 0.38 eV, but 19 missed by over 1 eV, and the worst by 3.9 eV. Sorted afterwards, those with a face that is said to be made neutral by a partly filled plane, or with a warning of a field, did no better than predicting no change, and those with a gap of over 6 eV were about 1.2 eV off. The work and the dipole are unchecked. About a fifth of the library was added after this comparison: most of its magnets, ordered alloys and semimetals, every crystal of over 24 atoms, and those with Pr, Nd or a noble gas.", "properties": {"valence offset": {"bar": "missed, with a mean error in a change of 0.92 eV, against a bar of 0.35 and 1.76 for predicting no change", "least_change_taken_as_resolved": "0.95 eV"}, "conduction offset": {"bar": "missed, with a mean error in a change of 0.70 eV, against a bar of 0.35 and 1.42 for predicting no change", "least_change_taken_as_resolved": "0.95 eV"}}}, "known_limit": "Our DFT code often warns that a k-mesh, which is shifted off Γ, lacks the crystal's symmetry. For 107 bulk crystals with that warning, the HSE06 gaps were within 0.1 eV of VASP's. Its effect on the slabs is untested.", "warnings": ["Nothing tests how far the two crystals would react in time, or whether this interface could be grown. Other faces, endings or oxygen contents can give very different values."], "caution": "Some of these results are doubtful; see the notes after them.", "substrate": {"formula": "SnS", "space_group": "Pnma", "lattice_lengths_A": [11.164, 3.962, 4.426], "face": "(100)", "cells_in_the_ending": 1, "outer_planes_before_relaxing": "Sn, S at 0.3 Å, S at 2.6 Å, Sn at 2.9 Å", "on_the_relaxed_bare_face": "each element's outermost atom lies at a depth of 0.0 Å for Sn and 0.4 Å for S", "hse06_gap_eV": 1.13, "r2scan_rvv10_gap_without_spin_orbit_coupling_eV": 1.05, "spin_orbit_coupling_included": true, "bare_ionisation_energy_eV": 4.7, "bare_electron_affinity_eV": 3.57}, "film": {"formula": "BP", "space_group": "F-43m", "lattice_lengths_A": [4.527, 4.527, 4.527], "face": "(110)", "cells_in_the_ending": 1, "outer_planes_before_relaxing": "BP, BP at 1.6 Å", "on_the_relaxed_bare_face": "each element's outermost atom lies at a depth of 0.0 Å for P and 0.5 Å for B", "note": "The lattice lengths are the unstrained crystal's, and the bare levels the strained film's.", "hse06_gap_eV": 1.95, "r2scan_rvv10_gap_without_spin_orbit_coupling_eV": 1.38, "spin_orbit_coupling_included": false, "bare_ionisation_energy_eV": 5.96, "bare_electron_affinity_eV": 4.01}, "fit": "5 cells of BP(110) on 4 of SnS(100), with [001] along [001], in 70.1 Å² and 204 atoms; the film is strained by −1.0% and −2.2% in the plane and +0.7% along its normal", "values": {"valence_offset_eV": 0.01, "conduction_offset_eV": 0.83, "work_of_separation_J_per_m2": 1.02, "shortest_distance_across_A": 1.92, "interface_dipole_eV": 1.27, "alignment": "between types I and II, as the two valence edges are nearly level"}, "standard_errors": {}, "definitions": {"valence_offset_eV": "The film's valence edge less the substrate's.", "conduction_offset_eV": "The film's conduction edge less the substrate's.", "work_of_separation_J_per_m2": "The energy to part the interface into two relaxed slabs, with the film still strained.", "shortest_distance_across_A": "The shortest distance between an atom of the substrate and one of the film.", "interface_dipole_eV": "How far joining raises the film's levels against the substrate's, from where a common vacuum level puts them."}, "search": ["the learned potential PET-MAD, with D3's dispersion, relaxed 32 placings, and has a work of separation of 1.05 J/m² for this one", "SnS ends, before relaxing and in one cell of its face, in Sn, S at 0.3 Å, S at 2.6 Å, Sn at 2.9 Å", "BP ends, before relaxing and in one cell of its face, in BP, BP at 1.6 Å"], "other_endings": [], "bonding": "shortest distance across 1.92 Å (B–S, the film's atom first); contacts within 1.17 times their covalent radii and 0.7 Å of both atoms' shortest: B–S 4.3 per nm² at 1.92–1.93 Å, B–Sn 2.9 per nm² at 2.31–2.32 Å, P–Sn 5.7 per nm² at 2.55–2.65 Å", "structure": {"cell_A": [[0.0, 4.426, 0.0], [-15.849, 0.0, 0.0], [0.0, 0.0, 57.6]], "symbols": "Sn S S Sn Sn S S Sn Sn S S Sn Sn S S Sn Sn S S Sn Sn S S Sn Sn S S Sn Sn S S Sn Sn S S Sn Sn S S Sn Sn S S Sn Sn S S Sn Sn S S Sn Sn S S Sn Sn S S Sn Sn S S Sn B P B P B P B P B P B P B P B P B P B P B P B P B P B P B P B P B P B P B P B P B P B P B P B P B P B P B P B P B P B P B P B P B P B P B P B P B P B P B P B P B P B P B P B P B P B P B P B P B P B P B P B P B P B P B P B P B P B P B P B P B P B P B P B P B P B P B P B P B P B P", "substrate_atoms": 64, "positions_from_the_learned_potential_A": [[-8.92, 3.97, 7.03], [-10.9, 2.23, 7.4], [-8.92, 0.01, 9.6], [-10.91, 1.74, 9.94], [-8.91, 2.77, 12.64], [-10.9, 0.07, 12.99], [-8.91, 2.28, 15.23], [-10.9, 0.56, 15.58], [-8.91, 3.87, 18.22], [-10.9, 2.14, 18.57], [-8.91, 4.36, 20.81], [-10.9, 1.66, 21.16], [-8.84, 0.06, 24.19], [-11.27, 0.34, 24.14], [-8.66, 2.43, 25.79], [-9.12, 3.38, 27.95], [-4.96, 3.97, 7.03], [-6.94, 2.23, 7.4], [-4.96, 0.01, 9.6], [-6.94, 1.74, 9.94], [-4.95, 2.77, 12.64], [-6.93, 0.07, 12.99], [-4.95, 2.28, 15.23], [-6.93, 0.56, 15.58], [-4.95, 3.87, 18.22], [-6.93, 2.14, 18.57], [-4.95, 4.36, 20.81], [-6.93, 1.66, 21.16], [-5.07, 4.31, 24.18], [-5.02, 2.29, 25.79], [-2.54, 4.37, 27.62], [-4.89, 3.35, 27.94], [-1.0, 3.97, 7.03], [-2.98, 2.23, 7.4], [-1.0, 0.01, 9.6], [-2.98, 1.74, 9.94], [-0.99, 2.77, 12.64], [-2.97, 0.07, 12.99], [-0.99, 2.28, 15.23], [-2.97, 0.56, 15.58], [-0.99, 3.87, 18.22], [-2.97, 2.14, 18.57], [-0.99, 4.36, 20.81], [-2.97, 1.66, 21.16], [-0.93, 2.98, 23.52], [-2.66, 0.32, 24.06], [-14.92, 4.31, 27.56], [-0.89, 2.56, 26.91], [-12.88, 3.97, 7.03], [-14.86, 2.23, 7.4], [-12.88, 0.01, 9.6], [-14.87, 1.74, 9.94], [-12.88, 2.77, 12.64], [-14.86, 0.07, 12.99], [-12.88, 2.28, 15.23], [-14.86, 0.56, 15.58], [-12.88, 3.87, 18.22], [-14.86, 2.14, 18.57], [-12.88, 4.36, 20.81], [-14.86, 1.66, 21.16], [-12.96, 2.99, 23.51], [-14.87, 0.15, 24.08], [-11.45, 4.37, 27.61], [-13.11, 2.56, 26.91], [-3.83, 3.0, 50.08], [-2.25, 3.94, 50.57], [-2.25, 0.54, 48.81], [-3.83, 1.64, 48.78], [-3.83, 2.76, 47.16], [-2.25, 3.87, 47.18], [-2.25, 0.54, 45.56], [-3.83, 1.66, 45.56], [-3.83, 2.75, 43.95], [-2.25, 3.87, 43.95], [-2.25, 0.54, 42.33], [-3.83, 1.66, 42.33], [-3.83, 2.75, 40.72], [-2.25, 3.87, 40.72], [-2.25, 0.54, 39.11], [-3.83, 1.66, 39.11], [-3.83, 2.75, 37.5], [-2.25, 3.87, 37.5], [-2.25, 0.54, 35.89], [-3.83, 1.66, 35.89], [-3.83, 2.76, 34.29], [-2.24, 3.87, 34.27], [-2.24, 0.55, 32.65], [-3.83, 1.65, 32.7], [-3.85, 2.76, 31.13], [-2.26, 3.88, 31.02], [-2.28, 0.59, 29.4], [-3.9, 1.66, 29.55], [-7.0, 3.0, 50.08], [-5.42, 3.94, 50.57], [-5.42, 0.54, 48.81], [-7.0, 1.64, 48.78], [-7.0, 2.76, 47.16], [-5.42, 3.87, 47.18], [-5.42, 0.54, 45.56], [-7.0, 1.66, 45.56], [-7.0, 2.75, 43.95], [-5.42, 3.87, 43.95], [-5.42, 0.54, 42.33], [-7.0, 1.66, 42.33], [-7.0, 2.75, 40.72], [-5.42, 3.87, 40.72], [-5.42, 0.54, 39.11], [-7.0, 1.66, 39.11], [-7.0, 2.75, 37.5], [-5.42, 3.87, 37.5], [-5.42, 0.54, 35.89], [-7.0, 1.66, 35.89], [-7.0, 2.75, 34.29], [-5.41, 3.86, 34.3], [-5.42, 0.53, 32.71], [-7.0, 1.64, 32.7], [-6.99, 2.7, 31.08], [-5.44, 3.84, 31.12], [-5.44, 0.52, 29.55], [-6.99, 1.64, 29.39], [-10.17, 3.0, 50.08], [-8.59, 3.94, 50.57], [-8.59, 0.54, 48.81], [-10.17, 1.64, 48.78], [-10.17, 2.76, 47.16], [-8.59, 3.87, 47.18], [-8.59, 0.54, 45.56], [-10.17, 1.66, 45.56], [-10.17, 2.75, 43.95], [-8.59, 3.87, 43.95], [-8.59, 0.54, 42.33], [-10.17, 1.66, 42.33], [-10.17, 2.75, 40.72], [-8.59, 3.87, 40.72], [-8.59, 0.54, 39.11], [-10.17, 1.66, 39.11], [-10.17, 2.75, 37.5], [-8.59, 3.87, 37.5], [-8.59, 0.54, 35.89], [-10.17, 1.66, 35.89], [-10.18, 2.76, 34.29], [-8.59, 3.86, 34.3], [-8.58, 0.54, 32.71], [-10.16, 1.65, 32.7], [-10.14, 2.77, 31.13], [-8.55, 3.85, 31.12], [-8.55, 0.53, 29.54], [-10.09, 1.67, 29.55], [-13.34, 3.0, 50.08], [-11.76, 3.94, 50.57], [-11.76, 0.54, 48.81], [-13.34, 1.64, 48.78], [-13.34, 2.76, 47.16], [-11.76, 3.87, 47.18], [-11.76, 0.54, 45.56], [-13.34, 1.66, 45.56], [-13.34, 2.75, 43.95], [-11.76, 3.87, 43.95], [-11.76, 0.54, 42.33], [-13.34, 1.66, 42.33], [-13.34, 2.75, 40.72], [-11.76, 3.87, 40.72], [-11.76, 0.54, 39.11], [-13.34, 1.66, 39.11], [-13.34, 2.75, 37.5], [-11.76, 3.87, 37.5], [-11.76, 0.54, 35.89], [-13.34, 1.66, 35.89], [-13.35, 2.76, 34.26], [-11.76, 3.87, 34.26], [-11.76, 0.55, 32.64], [-13.34, 1.68, 32.63], [-13.32, 2.79, 31.0], [-11.73, 3.88, 31.02], [-11.7, 0.6, 29.39], [-13.31, 1.69, 29.39], [-0.66, 3.0, 50.08], [-14.93, 3.94, 50.57], [-14.93, 0.54, 48.81], [-0.66, 1.64, 48.78], [-0.66, 2.76, 47.16], [-14.93, 3.87, 47.18], [-14.93, 0.54, 45.56], [-0.66, 1.66, 45.56], [-0.66, 2.75, 43.95], [-14.93, 3.87, 43.95], [-14.93, 0.54, 42.33], [-0.66, 1.66, 42.33], [-0.66, 2.75, 40.72], [-14.93, 3.87, 40.72], [-14.93, 0.54, 39.11], [-0.66, 1.66, 39.11], [-0.66, 2.75, 37.5], [-14.93, 3.87, 37.5], [-14.93, 0.54, 35.89], [-0.66, 1.66, 35.89], [-0.66, 2.75, 34.26], [-14.93, 3.88, 34.25], [-14.92, 0.56, 32.61], [-0.66, 1.67, 32.63], [-0.66, 2.78, 31.0], [-14.92, 3.88, 30.98], [-14.92, 0.57, 29.36], [-0.68, 1.69, 29.39]], "relaxed_positions_A": [[-8.92, 3.97, 7.03], [-10.9, 2.23, 7.4], [-8.92, 0.01, 9.6], [-10.91, 1.74, 9.94], [-8.91, 2.77, 12.64], [-10.9, 0.07, 12.99], [-8.91, 2.28, 15.23], [-10.9, 0.56, 15.58], [-8.91, 3.87, 18.22], [-10.9, 2.14, 18.57], [-8.91, 4.36, 20.81], [-10.9, 1.66, 21.16], [-8.85, 0.08, 24.17], [-11.28, 0.33, 24.18], [-8.62, 2.44, 25.77], [-9.12, 3.4, 27.92], [-4.96, 3.97, 7.03], [-6.94, 2.23, 7.4], [-4.96, 0.01, 9.6], [-6.94, 1.74, 9.94], [-4.95, 2.77, 12.64], [-6.93, 0.07, 12.99], [-4.95, 2.28, 15.23], [-6.93, 0.56, 15.58], [-4.95, 3.87, 18.22], [-6.93, 2.14, 18.57], [-4.95, 4.36, 20.81], [-6.93, 1.66, 21.16], [-5.08, 4.29, 24.16], [-5.02, 2.26, 25.78], [-2.52, 4.37, 27.6], [-4.89, 3.38, 27.92], [-1.0, 3.97, 7.03], [-2.98, 2.23, 7.4], [-1.0, 0.01, 9.6], [-2.98, 1.74, 9.94], [-0.99, 2.77, 12.64], [-2.97, 0.07, 12.99], [-0.99, 2.28, 15.23], [-2.97, 0.56, 15.58], [-0.99, 3.87, 18.22], [-2.97, 2.14, 18.57], [-0.99, 4.36, 20.81], [-2.97, 1.66, 21.16], [-0.91, 2.94, 23.62], [-2.67, 0.29, 24.08], [-14.92, 4.3, 27.55], [-0.89, 2.53, 26.88], [-12.88, 3.97, 7.03], [-14.86, 2.23, 7.4], [-12.88, 0.01, 9.6], [-14.87, 1.74, 9.94], [-12.88, 2.77, 12.64], [-14.86, 0.07, 12.99], [-12.88, 2.28, 15.23], [-14.86, 0.56, 15.58], [-12.88, 3.87, 18.22], [-14.86, 2.14, 18.57], [-12.88, 4.36, 20.81], [-14.86, 1.66, 21.16], [-12.98, 2.96, 23.61], [-14.88, 0.16, 24.11], [-11.47, 4.37, 27.59], [-13.12, 2.54, 26.87], [-3.82, 3.0, 50.08], [-2.24, 3.94, 50.57], [-2.24, 0.54, 48.81], [-3.82, 1.64, 48.78], [-3.82, 2.75, 47.16], [-2.24, 3.87, 47.18], [-2.24, 0.54, 45.56], [-3.82, 1.65, 45.56], [-3.82, 2.75, 43.94], [-2.24, 3.87, 43.94], [-2.24, 0.54, 42.33], [-3.82, 1.65, 42.33], [-3.82, 2.75, 40.72], [-2.24, 3.87, 40.72], [-2.24, 0.54, 39.11], [-3.82, 1.65, 39.11], [-3.82, 2.75, 37.5], [-2.24, 3.87, 37.5], [-2.24, 0.54, 35.88], [-3.82, 1.65, 35.88], [-3.82, 2.75, 34.29], [-2.23, 3.87, 34.26], [-2.24, 0.55, 32.64], [-3.82, 1.65, 32.7], [-3.85, 2.76, 31.12], [-2.26, 3.88, 31.01], [-2.29, 0.6, 29.39], [-3.9, 1.67, 29.53], [-6.99, 3.0, 50.08], [-5.41, 3.94, 50.57], [-5.41, 0.54, 48.81], [-6.99, 1.64, 48.78], [-6.99, 2.75, 47.16], [-5.41, 3.87, 47.18], [-5.41, 0.54, 45.56], [-6.99, 1.65, 45.56], [-6.99, 2.75, 43.94], [-5.41, 3.87, 43.94], [-5.41, 0.54, 42.33], [-6.99, 1.65, 42.33], [-6.99, 2.75, 40.72], [-5.41, 3.87, 40.72], [-5.41, 0.54, 39.11], [-6.99, 1.65, 39.11], [-6.99, 2.75, 37.5], [-5.41, 3.87, 37.5], [-5.41, 0.54, 35.88], [-6.99, 1.65, 35.88], [-6.99, 2.75, 34.29], [-5.41, 3.86, 34.29], [-5.41, 0.54, 32.7], [-6.99, 1.64, 32.69], [-6.99, 2.69, 31.07], [-5.44, 3.84, 31.11], [-5.43, 0.52, 29.54], [-6.99, 1.64, 29.37], [-10.16, 3.0, 50.08], [-8.58, 3.94, 50.57], [-8.58, 0.54, 48.81], [-10.16, 1.64, 48.78], [-10.16, 2.75, 47.16], [-8.58, 3.87, 47.18], [-8.58, 0.54, 45.56], [-10.16, 1.65, 45.56], [-10.16, 2.75, 43.94], [-8.58, 3.87, 43.94], [-8.58, 0.54, 42.33], [-10.16, 1.65, 42.33], [-10.16, 2.75, 40.72], [-8.58, 3.87, 40.72], [-8.58, 0.54, 39.11], [-10.16, 1.65, 39.11], [-10.16, 2.75, 37.5], [-8.58, 3.87, 37.5], [-8.58, 0.54, 35.88], [-10.16, 1.65, 35.88], [-10.17, 2.75, 34.29], [-8.58, 3.86, 34.29], [-8.57, 0.54, 32.7], [-10.16, 1.65, 32.69], [-10.14, 2.76, 31.12], [-8.55, 3.84, 31.11], [-8.55, 0.52, 29.54], [-10.08, 1.67, 29.53], [-13.33, 3.0, 50.08], [-11.75, 3.94, 50.57], [-11.75, 0.54, 48.81], [-13.33, 1.64, 48.78], [-13.33, 2.75, 47.16], [-11.75, 3.87, 47.18], [-11.75, 0.54, 45.56], [-13.33, 1.65, 45.56], [-13.33, 2.75, 43.94], [-11.75, 3.87, 43.94], [-11.75, 0.54, 42.33], [-13.33, 1.65, 42.33], [-13.33, 2.75, 40.72], [-11.75, 3.87, 40.72], [-11.75, 0.54, 39.11], [-13.33, 1.65, 39.11], [-13.33, 2.75, 37.5], [-11.75, 3.87, 37.5], [-11.75, 0.54, 35.88], [-13.33, 1.65, 35.88], [-13.34, 2.75, 34.26], [-11.75, 3.87, 34.26], [-11.75, 0.55, 32.64], [-13.33, 1.67, 32.62], [-13.32, 2.78, 30.99], [-11.72, 3.88, 31.01], [-11.7, 0.6, 29.38], [-13.31, 1.68, 29.38], [-0.65, 3.0, 50.08], [-14.92, 3.94, 50.57], [-14.92, 0.54, 48.81], [-0.65, 1.64, 48.78], [-0.65, 2.75, 47.16], [-14.92, 3.87, 47.18], [-14.92, 0.54, 45.56], [-0.65, 1.65, 45.56], [-0.65, 2.75, 43.94], [-14.92, 3.87, 43.94], [-14.92, 0.54, 42.33], [-0.65, 1.65, 42.33], [-0.65, 2.75, 40.72], [-14.92, 3.87, 40.72], [-14.92, 0.54, 39.11], [-0.65, 1.65, 39.11], [-0.65, 2.75, 37.5], [-14.92, 3.87, 37.5], [-14.92, 0.54, 35.88], [-0.65, 1.65, 35.88], [-0.65, 2.75, 34.26], [-14.92, 3.88, 34.25], [-14.92, 0.55, 32.61], [-0.66, 1.67, 32.62], [-0.66, 2.78, 31.0], [-14.92, 3.88, 30.97], [-14.92, 0.57, 29.35], [-0.68, 1.68, 29.38]], "largest_force_eV_per_A": 0.016}, "notes_on_the_results": {"warnings": ["Alone, the slab of BP has states deep in its gap, as a face that isn't fully reconstructed does. Its bare levels, the dipole and the work may therefore be far from a real surface's, and so may the line-up where the crystals hardly bond.", "The joined cell has rearranged, moving an atom of Sn in SnS by 3.7 Å, and another search could end elsewhere.", "The comparison with measurements had no search of the whole zone, and took every spin–orbit shift from r²SCAN, so it doesn't test how the edges of SnS are found here."]}, "run_times": ["structure search with the learned potential PET-MAD and D3 (204 atoms): 513 s on 16 vCPUs (AMD EPYC).", "r²SCAN+rVV10 potentials and edges of a bulk crystal in our DFT code, 2 runs (2 to 8 atoms): 6 to 8 s each on 16 vCPUs (Intel Xeon).", "HSE06 band edges of a bulk crystal in our DFT code, 2 runs (2 to 8 atoms): 7 to 20 s each on 16 vCPUs (Intel Xeon).", "r²SCAN+rVV10 relaxation of a slab in our DFT code, 3 runs (64 to 204 atoms): 80 to 478 s each on 16 vCPUs (Intel Xeon).", "r²SCAN+rVV10 single point of a slab in our DFT code, 3 runs (64 to 204 atoms): 57 to 316 s each on 16 vCPUs (Intel Xeon).", "HSE06 band edges of SnS, at listed points and over the zone, in our DFT code (8 atoms): 13 s on 16 vCPUs (AMD EPYC).", "HSE06 band edges of BP, at listed points and over the zone, in our DFT code (2 atoms): 7 s on 16 vCPUs (AMD EPYC)."]}